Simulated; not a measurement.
{"material": "I4/mcm Ba₃SiO₅(112) on Pnnm InS(100)", "family": "junctions of semiconductors and insulators", "design": {"substrate": "InS", "film": "Ba3SiO5", "fit": 1}, "method": "One abrupt interface between two stoichiometric slabs in vacuum, at 0 K, with the film strained to the substrate. Indices are on the axes of each space group's standard setting. Each crystal was relaxed beforehand in r²SCAN+rVV10 in VASP. The learned potential PET-MAD ranked its faces and endings, and with D3 chose the arrangement, and but for magnetic metals and some other magnets set the film's thinning and inner displacements and each slab's far face, which DFT holds as they are. r²SCAN+rVV10 in our DFT code (PAW, 480 eV, dipole correction) relaxed up to 6 Å on each side of the interface, and the same atoms of each slab alone, for up to three pairs of endings. The values are those of the pair with the highest work of separation less the cost of its two cuts, which is the potential's less what the bare slabs gain in DFT. Band edges are those of the unstrained bulk crystals in HSE06, plus any spin–orbit shift from r²SCAN in VASP, lined up by the atoms' potentials in each slab's middle, and followed to the interface along any field there.", "check_against_measurements": {"summary": "The valence offsets were compared with published measurements on 103 pairs, whatever face was measured, and the conduction offsets on 40, many of them derived from measured gaps. They were 0.91 and 0.93 eV off (root mean square). Half of the valence offsets were within 0.38 eV, but 19 missed by over 1 eV, and the worst by 3.9 eV. Sorted afterwards, those with a face that is said to be made neutral by a partly filled plane, or with a warning of a field, did no better than predicting no change, and those with a gap of over 6 eV were about 1.2 eV off. The work and the dipole are unchecked. About a fifth of the library was added after this comparison: most of its magnets, ordered alloys and semimetals, every crystal of over 24 atoms, and those with Pr, Nd or a noble gas.", "properties": {"valence offset": {"bar": "missed, with a mean error in a change of 0.92 eV, against a bar of 0.35 and 1.76 for predicting no change", "least_change_taken_as_resolved": "0.95 eV"}, "conduction offset": {"bar": "missed, with a mean error in a change of 0.70 eV, against a bar of 0.35 and 1.42 for predicting no change", "least_change_taken_as_resolved": "0.95 eV"}}}, "known_limit": "Our DFT code often warns that a k-mesh, which is shifted off Γ, lacks the crystal's symmetry. For 107 bulk crystals with that warning, the HSE06 gaps were within 0.1 eV of VASP's. Its effect on the slabs is untested.", "warnings": ["Nothing tests how far the two crystals would react in time, or whether this interface could be grown. Other faces, endings or oxygen contents can give very different values."], "caution": "Some of these results are doubtful; see the notes after them.", "substrate": {"formula": "InS", "space_group": "Pnnm", "lattice_lengths_A": [4.488, 10.7, 3.954], "face": "(100)", "cells_in_the_ending": 1, "outer_planes_before_relaxing": "S, In at 1.6 Å, S at 2.2 Å, In at 2.7 Å (the cut goes through a plane of S₂, and leaves it partly filled, with S)", "on_the_relaxed_bare_face": "each element's outermost atom lies at a depth of 0.0 Å for S and 1.4 Å for In", "hse06_gap_eV": 1.89, "r2scan_rvv10_gap_without_spin_orbit_coupling_eV": 1.48, "spin_orbit_coupling_included": true, "bare_ionisation_energy_eV": 7.32, "bare_electron_affinity_eV": 5.43}, "film": {"formula": "Ba3SiO5", "space_group": "I4/mcm", "lattice_lengths_A": [7.252, 7.252, 11.241], "face": "(112)", "cells_in_the_ending": 1, "outer_planes_before_relaxing": "Ba₂O, BaO₂ at 1.3 Å, O at 1.6 Å, Si₂O₂ at 1.9 Å (the cut goes through a plane of Ba₄O₂, and leaves it partly filled, with Ba₂O)", "on_the_relaxed_bare_face": "each element's outermost atom lies at a depth of 0.0 Å for Ba, 0.0 Å for O and 1.6 Å for Si", "note": "The lattice lengths are the unstrained crystal's, and the bare levels the strained film's.", "hse06_gap_eV": 4.94, "r2scan_rvv10_gap_without_spin_orbit_coupling_eV": 3.93, "spin_orbit_coupling_included": true, "bare_ionisation_energy_eV": 3.55, "bare_electron_affinity_eV": -1.39}, "fit": "1 cell of Ba₃SiO₅(112) on 2 of InS(100), with [11-1] along [001], in 84.6 Å² and 170 atoms; the film is strained by +4.3% and +4.0% in the plane and −2.0% along its normal", "values": {"valence_offset_eV": 1.32, "conduction_offset_eV": 4.37, "work_of_separation_J_per_m2": 0.48, "shortest_distance_across_A": 2.01, "interface_dipole_eV": -2.46, "alignment": "staggered (type II), with the lower conduction edge in InS and the higher valence edge in Ba₃SiO₅"}, "standard_errors": {"valence_offset_eV": 0.2, "conduction_offset_eV": 0.2, "interface_dipole_eV": 0.2}, "definitions": {"valence_offset_eV": "The film's valence edge less the substrate's.", "conduction_offset_eV": "The film's conduction edge less the substrate's.", "work_of_separation_J_per_m2": "The energy to part the interface into two relaxed slabs, with the film still strained.", "shortest_distance_across_A": "The shortest distance between an atom of the substrate and one of the film.", "interface_dipole_eV": "How far joining raises the film's levels against the substrate's, from where a common vacuum level puts them.", "standard_errors": "Rough allowances for tied endings, a field in a slab, charge in r²SCAN's bands or a semimetal's gap on the k-mesh. They aren't statistical, and leave out the method's own error."}, "search": ["the learned potential PET-MAD, with D3's dispersion, relaxed 32 placings, and has a work of separation of 0.61 J/m² for this one", "InS ends, before relaxing and in one cell of its face, in S, In at 1.6 Å, S at 2.2 Å, In at 2.7 Å (the cut goes through a plane of S₂, and leaves it partly filled, with S)", "Ba₃SiO₅ ends, before relaxing and in one cell of its face, in Ba₂O, BaO₂ at 1.3 Å, O at 1.6 Å, Si₂O₂ at 1.9 Å (the cut goes through a plane of Ba₄O₂, and leaves it partly filled, with Ba₂O)"], "other_endings": [], "bonding": "shortest distance across 2.01 Å (O–In, the film's atom first); contacts within 1.17 times their covalent radii and 0.7 Å of both atoms' shortest: O–In 1.2 per nm² at 2.01 Å, Ba–S 4.7 per nm² at 3.34–3.49 Å", "structure": {"cell_A": [[7.909, 0.0, 0.0], [0.0, 10.7, 0.0], [0.0, 0.0, 57.6]], "symbols": "S In S In In S S In In S S In In S S In In S S In In S S In In S S In In S S In In S S In In S In S S In S In In S S In In S S In In S S In In S S In In S S In In S S In In S S In In S S In In S In S Ba Ba O O O Ba O Si Si O O O Ba O O O Ba Ba Ba Ba O O O Ba O Si Si O O O Ba O O O Ba Ba Ba Ba O O O Ba O Si Si O O O Ba O O O Ba Ba Ba Ba O O O Ba O Si Si O O O Ba O O O Ba Ba Ba Ba O O O Ba O Si Si O O O Ba O O O Ba Ba", "substrate_atoms": 80, "positions_from_the_learned_potential_A": [[0.0, 6.6, 6.92], [1.98, 6.92, 8.25], [1.98, 9.19, 9.41], [1.97, 4.71, 10.12], [0.0, 9.35, 10.96], [7.9, 3.4, 11.12], [0.01, 6.92, 11.78], [7.91, 1.15, 12.26], [1.98, 6.64, 13.39], [1.98, 1.64, 13.82], [1.98, 9.06, 13.99], [1.98, 4.07, 14.47], [0.0, 9.42, 15.59], [0.0, 3.71, 16.07], [0.0, 6.99, 16.24], [0.0, 1.28, 16.71], [1.98, 6.62, 17.83], [1.98, 1.64, 18.31], [1.98, 9.06, 18.48], [1.98, 4.07, 18.95], [0.0, 9.42, 20.08], [0.0, 3.71, 20.55], [0.0, 6.99, 20.72], [0.0, 1.28, 21.2], [1.98, 6.62, 22.32], [1.98, 1.64, 22.8], [1.98, 9.06, 22.97], [1.98, 4.07, 23.44], [0.0, 9.42, 24.57], [7.9, 3.82, 25.04], [7.83, 7.5, 26.17], [7.89, 1.34, 25.56], [2.02, 6.35, 27.1], [2.01, 1.46, 27.1], [1.92, 7.53, 29.28], [2.15, 3.77, 27.98], [7.83, 8.88, 28.65], [0.19, 3.34, 29.52], [0.35, 0.76, 29.57], [2.64, 0.08, 30.52], [3.96, 6.6, 6.92], [5.94, 6.92, 8.25], [5.94, 9.19, 9.41], [5.93, 4.71, 10.12], [3.96, 9.35, 10.96], [3.95, 3.4, 11.12], [3.96, 6.92, 11.78], [3.95, 1.15, 12.26], [5.94, 6.64, 13.39], [5.93, 1.64, 13.82], [5.93, 9.06, 13.99], [5.93, 4.07, 14.47], [3.95, 9.42, 15.59], [3.95, 3.71, 16.07], [3.95, 6.99, 16.24], [3.95, 1.28, 16.71], [5.93, 6.62, 17.83], [5.93, 1.64, 18.31], [5.93, 9.06, 18.48], [5.93, 4.07, 18.95], [3.95, 9.42, 20.08], [3.95, 3.71, 20.55], [3.95, 6.99, 20.72], [3.95, 1.28, 21.2], [5.93, 6.62, 22.32], [5.93, 1.64, 22.8], [5.93, 9.06, 22.97], [5.93, 4.07, 23.44], [3.95, 9.42, 24.57], [3.97, 3.76, 25.03], [3.93, 7.07, 25.57], [4.02, 1.3, 25.53], [5.74, 6.4, 27.25], [5.93, 1.43, 27.24], [5.7, 7.81, 29.34], [6.05, 3.79, 28.06], [3.66, 9.52, 28.26], [4.07, 3.85, 29.69], [4.38, 1.77, 30.98], [6.56, 0.8, 31.46], [3.58, 9.37, 50.55], [6.42, 4.69, 50.68], [4.43, 6.87, 50.64], [5.66, 10.67, 49.43], [5.7, 2.6, 49.66], [0.34, 1.09, 49.63], [3.26, 1.21, 49.51], [4.84, 1.35, 49.05], [4.78, 6.77, 49.06], [0.46, 4.25, 49.27], [1.31, 9.38, 49.36], [6.42, 6.66, 48.85], [1.18, 6.74, 48.73], [4.18, 8.11, 48.29], [4.09, 5.45, 48.36], [4.78, 1.54, 47.42], [6.59, 3.99, 47.19], [6.47, 9.28, 47.27], [2.67, 3.42, 47.5], [2.62, 10.12, 47.19], [0.32, 1.37, 47.12], [1.21, 5.41, 46.08], [1.21, 8.05, 46.07], [3.93, 6.69, 45.92], [6.76, 6.74, 45.67], [0.48, 6.73, 45.4], [0.46, 1.38, 45.47], [4.42, 9.4, 45.43], [4.42, 4.05, 45.44], [2.08, 1.37, 45.17], [4.86, 1.38, 44.91], [7.62, 2.7, 44.82], [7.61, 0.06, 44.82], [0.63, 6.73, 43.76], [2.26, 9.36, 43.58], [2.26, 4.1, 43.58], [6.22, 8.71, 43.58], [6.22, 4.75, 43.58], [3.9, 6.73, 43.39], [4.82, 0.06, 42.34], [4.83, 2.7, 42.33], [7.57, 1.38, 42.25], [2.45, 1.38, 41.99], [4.07, 1.38, 41.68], [4.05, 6.73, 41.76], [0.11, 4.05, 41.72], [0.1, 9.4, 41.72], [5.67, 6.72, 41.46], [0.54, 6.73, 41.19], [3.3, 8.05, 41.11], [3.3, 5.41, 41.11], [4.22, 1.38, 40.05], [5.86, 4.01, 39.87], [5.86, 9.45, 39.86], [1.9, 3.36, 39.86], [1.9, 10.1, 39.87], [7.5, 1.38, 39.68], [0.51, 5.41, 38.63], [0.51, 8.05, 38.62], [3.26, 6.73, 38.54], [6.04, 6.73, 38.27], [7.67, 6.73, 37.96], [7.64, 1.36, 38.04], [3.67, 9.42, 38.0], [3.79, 4.05, 38.23], [1.35, 1.33, 37.75], [4.2, 1.42, 37.52], [6.9, 2.67, 37.38], [6.89, 0.03, 37.4], [7.81, 6.74, 36.32], [1.52, 9.59, 36.07], [1.53, 4.13, 36.2], [5.48, 8.64, 36.25], [5.52, 4.68, 35.97], [3.36, 6.42, 36.05], [4.11, 0.24, 34.73], [3.84, 2.79, 35.35], [6.93, 1.3, 34.66], [1.69, 1.47, 34.47], [3.32, 1.62, 34.34], [3.26, 6.69, 34.44], [7.53, 3.95, 34.33], [6.97, 9.32, 34.33], [4.84, 6.84, 33.96], [7.83, 6.99, 33.77], [2.52, 8.13, 34.15], [2.32, 5.53, 33.79], [3.66, 2.18, 32.83], [4.6, 9.17, 32.82], [1.3, 3.55, 32.61]], "relaxed_positions_A": [[0.0, 6.6, 6.92], [1.98, 6.92, 8.25], [1.98, 9.19, 9.41], [1.97, 4.71, 10.12], [0.0, 9.35, 10.96], [7.9, 3.4, 11.12], [0.01, 6.92, 11.78], [7.91, 1.15, 12.26], [1.98, 6.64, 13.39], [1.98, 1.64, 13.82], [1.98, 9.06, 13.99], [1.98, 4.07, 14.47], [0.0, 9.42, 15.59], [0.0, 3.71, 16.07], [0.0, 6.99, 16.24], [0.0, 1.28, 16.71], [1.98, 6.62, 17.83], [1.98, 1.64, 18.31], [1.98, 9.06, 18.48], [1.98, 4.07, 18.95], [0.0, 9.42, 20.08], [0.0, 3.71, 20.55], [0.0, 6.99, 20.72], [0.0, 1.28, 21.2], [1.98, 6.62, 22.32], [1.98, 1.64, 22.8], [1.98, 9.06, 22.97], [1.98, 4.07, 23.44], [0.0, 9.42, 24.57], [7.9, 3.8, 25.02], [7.85, 7.49, 26.14], [7.9, 1.33, 25.58], [2.06, 6.37, 27.09], [2.02, 1.49, 27.09], [1.93, 7.55, 29.26], [2.17, 3.8, 28.01], [7.82, 8.92, 28.63], [0.2, 3.35, 29.52], [0.36, 0.78, 29.62], [2.68, 0.07, 30.47], [3.96, 6.6, 6.92], [5.94, 6.92, 8.25], [5.94, 9.19, 9.41], [5.93, 4.71, 10.12], [3.96, 9.35, 10.96], [3.95, 3.4, 11.12], [3.96, 6.92, 11.78], [3.95, 1.15, 12.26], [5.94, 6.64, 13.39], [5.93, 1.64, 13.82], [5.93, 9.06, 13.99], [5.93, 4.07, 14.47], [3.95, 9.42, 15.59], [3.95, 3.71, 16.07], [3.95, 6.99, 16.24], [3.95, 1.28, 16.71], [5.93, 6.62, 17.83], [5.93, 1.64, 18.31], [5.93, 9.06, 18.48], [5.93, 4.07, 18.95], [3.95, 9.42, 20.08], [3.95, 3.71, 20.55], [3.95, 6.99, 20.72], [3.95, 1.28, 21.2], [5.93, 6.62, 22.32], [5.93, 1.64, 22.8], [5.93, 9.06, 22.97], [5.93, 4.07, 23.44], [3.95, 9.42, 24.57], [3.97, 3.75, 25.0], [3.95, 7.04, 25.48], [4.02, 1.28, 25.54], [5.74, 6.42, 27.22], [5.94, 1.46, 27.21], [5.65, 7.86, 29.26], [6.06, 3.82, 28.08], [3.59, 9.53, 28.26], [4.09, 3.85, 29.7], [4.41, 1.77, 31.01], [6.58, 0.77, 31.48], [3.57, 9.37, 50.58], [6.42, 4.69, 50.7], [4.42, 6.87, 50.66], [5.65, 10.67, 49.45], [5.69, 2.6, 49.69], [0.33, 1.09, 49.66], [3.26, 1.21, 49.54], [4.84, 1.35, 49.08], [4.78, 6.77, 49.09], [0.45, 4.25, 49.29], [1.31, 9.37, 49.38], [6.41, 6.66, 48.87], [1.18, 6.73, 48.75], [4.17, 8.11, 48.32], [4.09, 5.45, 48.38], [4.77, 1.54, 47.45], [6.58, 3.99, 47.21], [6.46, 9.28, 47.3], [2.67, 3.42, 47.52], [2.61, 10.12, 47.21], [0.31, 1.37, 47.15], [1.2, 5.41, 46.11], [1.2, 8.05, 46.1], [3.93, 6.68, 45.95], [6.75, 6.74, 45.7], [0.47, 6.73, 45.42], [0.45, 1.38, 45.5], [4.42, 9.4, 45.46], [4.41, 4.05, 45.46], [2.07, 1.37, 45.19], [4.85, 1.38, 44.93], [7.61, 2.7, 44.85], [7.6, 0.06, 44.84], [0.62, 6.72, 43.79], [2.26, 9.36, 43.61], [2.26, 4.1, 43.6], [6.21, 8.71, 43.6], [6.21, 4.74, 43.61], [3.9, 6.73, 43.42], [4.81, 0.06, 42.36], [4.82, 2.7, 42.36], [7.57, 1.38, 42.28], [2.44, 1.38, 42.01], [4.07, 1.38, 41.71], [4.04, 6.73, 41.79], [0.1, 4.05, 41.75], [0.1, 9.4, 41.75], [5.67, 6.72, 41.48], [0.54, 6.73, 41.22], [3.29, 8.05, 41.13], [3.29, 5.41, 41.13], [4.22, 1.37, 40.08], [5.85, 4.01, 39.89], [5.85, 9.45, 39.89], [1.89, 3.36, 39.89], [1.9, 10.09, 39.89], [7.49, 1.38, 39.71], [0.5, 5.41, 38.65], [0.5, 8.05, 38.65], [3.25, 6.73, 38.56], [6.03, 6.73, 38.3], [7.66, 6.73, 37.99], [7.63, 1.37, 38.07], [3.63, 9.41, 37.98], [3.77, 4.05, 38.21], [1.34, 1.34, 37.75], [4.19, 1.4, 37.55], [6.88, 2.67, 37.4], [6.88, 0.04, 37.42], [7.8, 6.75, 36.35], [1.53, 9.55, 36.15], [1.54, 4.14, 36.26], [5.46, 8.62, 36.29], [5.51, 4.69, 36.01], [3.33, 6.41, 36.07], [4.07, 0.23, 34.8], [3.83, 2.8, 35.36], [6.92, 1.3, 34.76], [1.67, 1.49, 34.47], [3.3, 1.61, 34.38], [3.24, 6.69, 34.46], [7.52, 3.96, 34.35], [6.88, 9.32, 34.31], [4.82, 6.83, 33.98], [7.81, 6.96, 33.82], [2.51, 8.14, 34.18], [2.3, 5.53, 33.8], [3.66, 2.11, 32.85], [4.6, 9.18, 32.91], [1.29, 3.54, 32.67]], "largest_force_eV_per_A": 0.029}, "notes_on_the_results": {"warnings": ["InS's bare levels, and so the dipole, are those of its partly filled plane, and may be far from a real surface's. So may the line-up, where the crystals hardly bond.", "The slab of Ba₃SiO₅ carries a field, by which its levels are put 0.13 eV higher at the interface than in its middle. The values are less sure for that.", "In the slab of Ba₃SiO₅, the elements' potentials have shifted from the bulk's by amounts that differ by 0.30 eV, and their mean places its edges.", "Ba₃SiO₅'s bare levels, and so the dipole, are those of its partly filled plane, and may be far from a real surface's. So may the line-up, where the crystals hardly bond.", "In r²SCAN's narrower gaps the two crystals' bands overlap, so charge that passes between them may make the offsets too small.", "The joined cell has rearranged, moving an atom of S in InS by 2.4 Å, and another search could end elsewhere."]}, "run_times": ["structure search with the learned potential PET-MAD and D3 (170 atoms): 356 s on 16 vCPUs (Intel Xeon).", "r²SCAN+rVV10 potentials and edges of a bulk crystal in our DFT code, 2 runs (8 to 18 atoms): 9 to 10 s each on 16 vCPUs (AMD EPYC, Intel Xeon).", "HSE06 band edges of a bulk crystal in our DFT code, 2 runs (8 to 18 atoms): 8 to 22 s each on 16 vCPUs (AMD EPYC, Intel Xeon).", "r²SCAN+rVV10 relaxation of a slab in our DFT code, 3 runs (80 to 170 atoms): 54 to 732 s each on 16 vCPUs (AMD EPYC).", "r²SCAN+rVV10 single point of a slab in our DFT code, 3 runs (80 to 170 atoms): 43 to 477 s each on 16 vCPUs (AMD EPYC)."]}